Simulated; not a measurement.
{"series": "Paramagnetic pairs with a vacancy of O in orthorhombic Si₂N₂O, at the charge +2", "what_changes": "its partner (a small v is a vacancy)", "about": "These values are gathered from the members' own records, and the series may have further members that aren't given here. A pair of members is compared in the methods that have both. The methods disagree on it if two put it in opposite orders, each by more than any stated margin, and it's otherwise too close to tell if one is within that margin. Signs are counted likewise. A percentage is null where the mean size is within the margin. Agreement between methods doesn't show that they're right.", "quantities": [{"quantity": "the principal hyperfine coupling of ¹⁴N, for the shell and along the axis where it's largest in HSE06, in MHz", "methods_and_checks": ["These are calculated by DFT in VASP, in HSE06, a dielectric-dependent PBE0, r²SCAN and PBEsol, all at HSE06's static structure, with no spin–orbit coupling. Even in the hybrids, a small isotropic part can be off by tens of per cent or more for that reason, as each record's tests on radicals show. Each cell has one k-point. For the same spin density a coupling goes as 1/S. Against measured couplings, HSE06's median error in size was 7% for nuclei other than transition-metal guests' own, which passed our check, and 39% for those, which missed it: d³ and d⁵ ions were too small, and the d⁷ and d⁸ ions of Co, Ni and Cu too large."], "members": [{"member": "C_N, S = 1/2", "HSE06": 9.83, "DD-PBE0": 9.79, "r²SCAN": 11.3, "PBEsol": 10.2}, {"member": "N_O, S = 1/2", "HSE06": 102.0, "DD-PBE0": 105.0, "r²SCAN": 121.0, "PBEsol": 79.5}], "agreement": {"margin": 1.0, "all methods": {"on_each_member's_sign": {"agree": 2, "disagree": 0}, "on_each_pair's_order": {"agree": 1, "disagree": 0}}, "DD-PBE0 against HSE06": {"on_each_member's_sign": {"agree": 2, "disagree": 0}, "on_each_pair's_order": {"agree": 1, "disagree": 0}, "mean_difference": 1.48, "mean_absolute_difference_as_percent_of_the_mean_size": 2.7, "mean_absolute_difference_in_changes_between_members_as_percent_of_their_mean_size": 3.3}, "r²SCAN against HSE06": {"on_each_member's_sign": {"agree": 2, "disagree": 0}, "on_each_pair's_order": {"agree": 1, "disagree": 0}, "mean_difference": 10.2, "mean_absolute_difference_as_percent_of_the_mean_size": 18.3, "mean_absolute_difference_in_changes_between_members_as_percent_of_their_mean_size": 19.0}, "PBEsol against HSE06": {"on_each_member's_sign": {"agree": 2, "disagree": 0}, "on_each_pair's_order": {"agree": 1, "disagree": 0}, "mean_difference": -11.1, "mean_absolute_difference_as_percent_of_the_mean_size": 20.5, "mean_absolute_difference_in_changes_between_members_as_percent_of_their_mean_size": 24.8}}}, {"quantity": "the principal hyperfine coupling of ¹⁷O, for the shell and along the axis where it's largest in HSE06, in MHz", "methods_and_checks": ["These are calculated by DFT in VASP, in HSE06, a dielectric-dependent PBE0, r²SCAN and PBEsol, all at HSE06's static structure, with no spin–orbit coupling. Even in the hybrids, a small isotropic part can be off by tens of per cent or more for that reason, as each record's tests on radicals show. Each cell has one k-point. For the same spin density a coupling goes as 1/S. Against measured couplings, HSE06's median error in size was 7% for nuclei other than transition-metal guests' own, which passed our check, and 39% for those, which missed it: d³ and d⁵ ions were too small, and the d⁷ and d⁸ ions of Co, Ni and Cu too large."], "members": [{"member": "C_N, S = 1/2", "HSE06": -25.4, "DD-PBE0": -25.3, "r²SCAN": -27.9, "PBEsol": -25.7}, {"member": "N_O, S = 1/2", "HSE06": -3.14, "DD-PBE0": -2.84, "r²SCAN": -4.18, "PBEsol": -5.0}], "agreement": {"margin": 1.0, "all methods": {"on_each_member's_sign": {"agree": 2, "disagree": 0}, "on_each_pair's_order": {"agree": 1, "disagree": 0}}, "DD-PBE0 against HSE06": {"on_each_member's_sign": {"agree": 2, "disagree": 0}, "on_each_pair's_order": {"agree": 1, "disagree": 0}, "mean_difference": 0.2, "mean_absolute_difference_as_percent_of_the_mean_size": 1.4, "mean_absolute_difference_in_changes_between_members_as_percent_of_their_mean_size": 0.9}, "r²SCAN against HSE06": {"on_each_member's_sign": {"agree": 2, "disagree": 0}, "on_each_pair's_order": {"agree": 1, "disagree": 0}, "mean_difference": -1.77, "mean_absolute_difference_as_percent_of_the_mean_size": 12.4, "mean_absolute_difference_in_changes_between_members_as_percent_of_their_mean_size": 6.6}, "PBEsol against HSE06": {"on_each_member's_sign": {"agree": 2, "disagree": 0}, "on_each_pair's_order": {"agree": 1, "disagree": 0}, "mean_difference": -1.08, "mean_absolute_difference_as_percent_of_the_mean_size": 7.6, "mean_absolute_difference_in_changes_between_members_as_percent_of_their_mean_size": 7.0}}}, {"quantity": "the principal hyperfine coupling of ²⁹Si, for the shell and along the axis where it's largest in HSE06, in MHz", "methods_and_checks": ["These are calculated by DFT in VASP, in HSE06, a dielectric-dependent PBE0, r²SCAN and PBEsol, all at HSE06's static structure, with no spin–orbit coupling. Even in the hybrids, a small isotropic part can be off by tens of per cent or more for that reason, as each record's tests on radicals show. Each cell has one k-point. For the same spin density a coupling goes as 1/S. Against measured couplings, HSE06's median error in size was 7% for nuclei other than transition-metal guests' own, which passed our check, and 39% for those, which missed it: d³ and d⁵ ions were too small, and the d⁷ and d⁸ ions of Co, Ni and Cu too large."], "members": [{"member": "C_N, S = 1/2", "HSE06": 40.7, "DD-PBE0": 42.3, "r²SCAN": 42.0, "PBEsol": 33.8}, {"member": "N_O, S = 1/2", "HSE06": 35.5, "DD-PBE0": 37.2, "r²SCAN": 36.7, "PBEsol": 27.2}], "agreement": {"margin": 1.0, "all methods": {"on_each_member's_sign": {"agree": 2, "disagree": 0}, "on_each_pair's_order": {"agree": 1, "disagree": 0}}, "DD-PBE0 against HSE06": {"on_each_member's_sign": {"agree": 2, "disagree": 0}, "on_each_pair's_order": {"agree": 1, "disagree": 0}, "mean_difference": 1.65, "mean_absolute_difference_as_percent_of_the_mean_size": 4.3, "mean_absolute_difference_in_changes_between_members_as_percent_of_their_mean_size": 1.9}, "r²SCAN against HSE06": {"on_each_member's_sign": {"agree": 2, "disagree": 0}, "on_each_pair's_order": {"agree": 1, "disagree": 0}, "mean_difference": 1.25, "mean_absolute_difference_as_percent_of_the_mean_size": 3.3, "mean_absolute_difference_in_changes_between_members_as_percent_of_their_mean_size": 1.9}, "PBEsol against HSE06": {"on_each_member's_sign": {"agree": 2, "disagree": 0}, "on_each_pair's_order": {"agree": 1, "disagree": 0}, "mean_difference": -7.6, "mean_absolute_difference_as_percent_of_the_mean_size": 19.9, "mean_absolute_difference_in_changes_between_members_as_percent_of_their_mean_size": 26.9}}}]}